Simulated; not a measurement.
{"film": "amorphous In–Ga oxide (In:Ga = 1:2)", "defect": "one added Cl", "series": "Added Cl atoms in amorphous In–Ga oxide (In:Ga = 1:2), from site to site", "method": "Plane-wave PAW DFT in our DFT code, at the one k-point (¼, ¼, ¼) and at the film's own fixed lattice. r²SCAN found the structures, with the middle of a smooth cutoff at 330 eV in the searches and then at 540 eV. HSE06, DD-PBE0 and HISS are single points at those structures, at 510 eV. DD-PBE0 has 1/ε∞ = 0.284 of exact exchange, by the film's calculated ε∞, and HISS is a double range-separated hybrid. An even number of electrons was relaxed without spin, and then tested for a lower magnetic state in r²SCAN, but not in the hybrids. \"HSE06, relaxed\" is no single point, but has each structure converged again in HSE06. At each charge DFT relaxed starting structures about the site. Where a first round of those gave a form of the wanted sort, with an even number of electrons, a learned potential proposed more. The lowest form of that sort was taken, which needn't be the lowest in the cell. Where hops were searched, it then settled, step by step, into any lower minimum that it reaches with its charge kept, either over less than 0.2 eV or, if that minimum is no hop away, by a way no higher than its lowest hop. The film wasn't annealed about it. Only the ion Cl⁻ was searched, between the film's atoms or in the place of an O that it pushes out. The first starts lay within about 3.5 Å of the chosen O, and were followed wherever they relaxed to. A hop moves the defect by over 1.5 Å, or changes which anions are bonded to each other. It keeps its charge all the way, and in r²SCAN has a barrier back of at least 0.15 eV. Ways on which the charge leaves for a band weren't aimed at, and don't count. A move of under 2.5 Å counts only if the ion both loses a metal and gains one. Changing places with an O was hardly searched. A hop may only cross the void that it's in, and leaving that can take several times as much, so the lowest doesn't show how mobile it is. A hop's barrier is r²SCAN's highest saddle over the start, with no zero-point energy or correction for images. Where it has several, those within 0.1 eV of that one were tested too, and some lower ones, as where its prefactor is large. Its rate adds the waiting time over any of them that lengthens the wait by a quarter or more in some method. An untested one may still be the slowest. A rate is along that one way, and counts no time in any minimum but the start. A hop's end may fall further. A single hop may be undone, so these aren't the activation energies of diffusion. Climbing-image nudged elastic bands (NEBs) ran towards the likeliest neighbouring minima. A saddle was sought at each hump, and any that converged was relaxed down both sides, until saddles, or NEBs with no hump, joined the two ends, or a few rounds had run. The lowest hops found are given, with each sort of end in turn. Rates are from harmonic transition-state theory with quantum modes and no thermal expansion, times Skodje and Truhlar's tunnelling factor for a parabolic barrier. A prefactor is one saddle's rate divided by exp(−barrier/kT), so it includes the zero-point energy, which the barrier leaves out. Every method's rate has r²SCAN's prefactor, in which any other mode within 15 cm⁻¹ of zero counts as 15. The modes are the whole cell's, at the lower cutoff. Structures and charges are r²SCAN's. A way that was still unjoined after a few rounds of NEBs was dropped, unless those put it under every joined hop, in which case more were run. In, Ga and Zn count as bonded to O, F or N within 2.65, 2.35 and 2.5 Å, and to Cl within 0.35 more. Two anions are bonded within 2.1 Å, or 2.3 with Cl. A metal's count of O leaves out an added O₂. Its bond to O is broken or made if it passes that length by 0.15 Å on both sides.", "film's_making": "The film is modelled by 8 cubic, periodic and stoichiometric cells of 180 atoms, with no surface and no hydrogen of their own. A learned potential cooled each from a melt, at 10 K/ps from 1,900 to 700 K, at no pressure. r²SCAN relaxed the cells to zero pressure, though a cube keeps a shear stress of about 1 GPa, and aged them: it put a vacancy (neutral, and +2) or a proton at each O, or a hydride beside each metal atom, relaxed, undid that and relaxed again, and kept any form that was over 0.04 eV lower with no O–O or metal–metal bond. A wider search can still find lower ones. A sputtered or ALD film isn't made so, and its structure may differ.", "known_errors": "At 14 sites of seven such defects in two compositions, r²SCAN's search was repeated with about twice the starts and paths. Two, of F and Cl in an O's place, found lower starts and hadn't ended. Of the others' 14 lowest barriers, eight stayed within 0.05 eV, and six fell, by 3 to 23%, so a lower hop is often missed. Converged again in cells four times as large, in r²SCAN at the lower cutoff, 13 barriers moved by 0.06 eV (root mean square; 4% of their mean), and one of them by about 20%. Another, which moves 26 atoms, didn't converge there. At the same structures, 94 r²SCAN barriers, none of them O₂'s, differed in VASP by 0.05 eV (root mean square; 4% of their mean), and the oxide ion's by 9%. Against the RPA at the same structures, 131 barriers of F, Cl, N₂ and the oxide ion differed by 8% in r²SCAN, 4% in HSE06, 5% in DD-PBE0 and 14% in HISS (root mean squares, over their mean of 1.3 eV). These defects' prefactors weren't tested, and nor was the harmonic approximation.", "lab_check": "We know of no measured barrier or rate that is surely this defect's, so these values are unchecked.", "cell": {"atoms": "In24 Ga48 O108", "side_Å": 13.04, "film's_density_g/cm³": 5.82}, "site": "cell 5, site 73, an O that was chosen at random, apart from its cell's others", "charges": [{"charge": "−1", "start": {"it_is": "a chloride ion", "its_anions": [{"atom": "Cl", "its_metals_(and_how_many_O_each_has)": "Ga at 2.45 Å (4 O), In at 2.50 Å (4 O), In at 2.67 Å (5 O)", "Bader_charge_e": -0.63}]}, "search": "21 relaxations at neighbouring places, 26 NEBs and 16 saddles, some of which may be the same", "hops": [{"hop": "Cl moves to another place", "its_move_Å": 2.34, "its_metals": {"kept": "InGa", "lost": "In", "gained": "In"}, "saddles_on_the_way": 1, "film's_change": {"furthest_move": "Cl by 2.34 Å", "move_over_0.5_Å": "1 Cl, 7 O, 1 In and 1 Ga", "bonds_broken": "2 In–O and 2 Ga–O", "bonds_made": "2 In–O and 4 Ga–O"}, "saddle": {"its_unstable_mode_moves_most": "Cl", "its_anions": [{"atom": "Cl", "its_metals_(and_how_many_O_each_has)": "In at 2.34 Å (6 O), Ga at 2.35 Å (4 O), In at 2.68 Å (5 O)", "Bader_charge_e": -0.62}], "atoms_within_3.5_Å_of_the_moving_Cl_xyz": "Cl 0.00 0.00 0.00; In -1.57 1.37 -1.07; Ga 0.32 -1.85 1.42; In 1.90 -1.23 -1.44; O 1.78 -0.74 1.87; O -2.56 -0.67 -0.71; O 2.67 0.56 -0.55; Ga 2.33 1.21 1.17; O 1.00 -2.70 -0.18; O 0.31 2.04 -2.05; O 0.92 2.06 1.87; O -1.43 -1.95 1.91", "imaginary_wavenumber_cm⁻¹": 53}, "end": {"it_is": "a chloride ion", "its_anions": [{"atom": "Cl", "its_metals_(and_how_many_O_each_has)": "Ga at 2.39 Å (4 O), In at 2.45 Å (5 O), In at 2.80 Å (6 O)", "Bader_charge_e": -0.65}]}, "end_over_the_start_eV": {"r²SCAN": 0.8, "HSE06": 0.93, "DD-PBE0": 0.98, "HISS": 1.17, "HSE06, relaxed": 0.92}, "barrier_eV": {"r²SCAN": 1.46, "HSE06": 1.55, "DD-PBE0": 1.59, "HISS": 1.74, "HSE06, relaxed": 1.55}, "barrier's_range_across_methods": {"eV": 0.28, "percent_of_their_mean": 18}, "zero-point_change_eV": -0.03, "rates": {"100 °C": {"prefactor_THz": 6.9, "log10_of_the_rate_per_second": {"r²SCAN": -6.9, "HSE06": -8.1, "DD-PBE0": -8.6, "HISS": -10.7, "HSE06, relaxed": -8.0}, "range_in_decades": 3.8}, "250 °C": {"prefactor_THz": 6.1, "log10_of_the_rate_per_second": {"r²SCAN": -1.3, "HSE06": -2.2, "DD-PBE0": -2.5, "HISS": -4.0, "HSE06, relaxed": -2.1}, "range_in_decades": 2.7}, "400 °C": {"prefactor_THz": 5.8, "log10_of_the_rate_per_second": {"r²SCAN": 1.8, "HSE06": 1.1, "DD-PBE0": 0.9, "HISS": -0.3, "HSE06, relaxed": 1.2}, "range_in_decades": 2.1}}}, {"hop": "Cl moves to another place", "its_move_Å": 1.57, "its_metals": {"kept": "none", "lost": "In2Ga", "gained": "Ga2"}, "saddles_on_the_way": 1, "film's_change": {"furthest_move": "O by 3.13 Å", "move_over_0.5_Å": "5 O, 1 Cl, 2 Ga and 1 In", "bonds_broken": "1 In–O and 3 Ga–O", "bonds_made": "1 In–O and 4 Ga–O"}, "saddle": {"its_unstable_mode_moves_most": "O", "its_anions": [{"atom": "Cl", "its_metals_(and_how_many_O_each_has)": "Ga at 2.40 Å (3 O), Ga at 2.54 Å (4 O), In at 2.81 Å (5 O), In at 2.87 Å (5 O)", "Bader_charge_e": -0.66}], "moving_O's_metals": "Ga at 1.86 Å (4 O), Ga at 2.21 Å (5 O), In at 2.37 Å (5 O)", "atoms_within_3.5_Å_of_the_moving_O_xyz": "O 0.00 0.00 0.00; Ga -1.68 0.67 0.43; Ga 1.71 -1.05 0.92; In 0.79 2.10 -0.76; Ga -0.89 -1.66 -1.47; Cl 0.87 -0.29 -2.35; O 0.31 -1.48 2.06; O -1.14 2.41 0.11; O -1.91 -2.18 0.00; O -2.24 0.19 2.09; O 1.99 2.21 0.98; O -2.90 0.91 -1.00; O 2.55 -1.91 -0.63; Ga -0.84 -0.45 3.18; Ga -1.03 -2.82 1.58", "imaginary_wavenumber_cm⁻¹": 178}, "end": {"it_is": "a chloride ion", "its_anions": [{"atom": "Cl", "its_metals_(and_how_many_O_each_has)": "Ga at 2.21 Å (3 O), Ga at 2.45 Å (4 O)", "Bader_charge_e": -0.64}]}, "end_over_the_start_eV": {"r²SCAN": 0.9, "HSE06": 1.04, "DD-PBE0": 1.1, "HISS": 1.33, "HSE06, relaxed": 1.02}, "barrier_eV": {"r²SCAN": 2.19, "HSE06": 2.39, "DD-PBE0": 2.48, "HISS": 2.81, "HSE06, relaxed": 2.37}, "barrier's_range_across_methods": {"eV": 0.61, "percent_of_their_mean": 25}, "zero-point_change_eV": -0.12, "rates": {"100 °C": {"prefactor_THz": 790.0, "log10_of_the_rate_per_second": {"r²SCAN": -14.7, "HSE06": -17.4, "DD-PBE0": -18.6, "HISS": -23.0, "HSE06, relaxed": -17.1}, "range_in_decades": 8.3}, "250 °C": {"prefactor_THz": 480.0, "log10_of_the_rate_per_second": {"r²SCAN": -6.5, "HSE06": -8.3, "DD-PBE0": -9.2, "HISS": -12.4, "HSE06, relaxed": -8.1}, "range_in_decades": 5.9}, "400 °C": {"prefactor_THz": 390.0, "log10_of_the_rate_per_second": {"r²SCAN": -1.8, "HSE06": -3.3, "DD-PBE0": -4.0, "HISS": -6.4, "HSE06, relaxed": -3.2}, "range_in_decades": 4.6}}}], "barriers_of_the_other_hops_that_were_found,_in_r²SCAN_at_the_lower_cutoff_eV": [2.47, 2.82, 3.11]}], "note_on_the_runs": "A run of rough relaxations has up to four, with the time of all and the steps of the longest.", "run_times": ["rough r²SCAN relaxations of a search, in our DFT code, 6 runs (181 atoms): 393 to 2,051 s each on 4 vCPUs (AMD EPYC, AMD EPYC 9755, Intel Xeon).", "rough r²SCAN bands, with their saddles and descents, in our DFT code, 26 runs (181 atoms): 295 to 8,332 s each on 4 vCPUs (AMD EPYC, AMD EPYC 9755, Intel Xeon).", "r²SCAN saddle search and single point, in our DFT code, 2 runs (181 atoms): 230 to 402 s each on 8 vCPUs (AMD EPYC, AMD EPYC 9755).", "single points in HSE06, DD-PBE0, HISS, with the search for lower states, in our DFT code, 4 runs (181 atoms): 41 to 58 s each on one H100.", "HSE06 saddle search and single point, in our DFT code, 2 runs (181 atoms): 29 to 37 s each on one H100.", "r²SCAN relaxation and single point, in our DFT code, 2 runs (181 atoms): 186 to 244 s each on 8 vCPUs (AMD EPYC, AMD EPYC 9755).", "HSE06 relaxation and single point, in our DFT code, 2 runs (181 atoms): 25 s each on one H100.", "the whole cell's rough r²SCAN force constants, by finite differences, in our DFT code, 3 runs (181 atoms): 198 to 218 s each on one H100."]}